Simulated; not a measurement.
{"series": "Adsorption of the hydrides of Si, P, S and Cl on bare α-MoO₃(010)", "what_changes": "the element", "about": "These values are gathered from the members' own records, and the series may have further members that aren't given here. A pair of members is compared in the methods that have both. The methods disagree on it if two put it in opposite orders, each by more than any stated margin, and it's otherwise too close to tell if one is within that margin. Signs are counted likewise. A percentage is null where the mean size is within the margin. Agreement between methods doesn't show that they're right.", "quantities": [{"quantity": "adsorption energy, in eV", "methods_and_checks": ["Plane-wave PAW DFT, with one adsorbate in a periodic slab's cell. A learned potential proposed the poses, r²SCAN+rVV10 relaxed the best, and the other functionals took its lowest structure, which they relaxed again on metals and left as it was elsewhere, so another form may be lower in them. Each value is for the lowest structure found in which the adsorbate stays whole, counted from the clean slab and the free adsorbate, and is negative for binding. A member that reacted in every start, or in effect in its lowest structure, is missing. Reactions weren't searched for and no barrier was calculated, so a member with no remark on a lower product may be only metastable too. Members can also differ in their cell, as each one's coverage shows, and unlike surfaces in their slab's thickness and in how fully they're ended."], "members": [{"member": "SiH4", "note": "0.8 per nm²; no bond to the surface; the search also met a lower product of a reaction, at -2.08 eV in r²SCAN+rVV10; that product may have a partly filled band, so its energy may depend more than usual on the coverage; its class is unchecked against measurements; its own record has a doubt", "r²SCAN+rVV10": -0.2, "rev-vdW-DF2": -0.15, "RPBE-D3": -0.17, "HSE06-D3": -0.23, "ωB97M-V": -0.22}, {"member": "H2S", "note": "0.8 per nm²; no bond to the surface; its class is unchecked against measurements", "r²SCAN+rVV10": -0.24, "rev-vdW-DF2": -0.19, "RPBE-D3": -0.19, "HSE06-D3": -0.24, "ωB97M-V": -0.22}, {"member": "HCl", "note": "0.8 per nm²; hydrogen-bonded; its class is unchecked against measurements", "r²SCAN+rVV10": -0.19, "rev-vdW-DF2": -0.14, "RPBE-D3": -0.15, "HSE06-D3": -0.19, "ωB97M-V": -0.17}], "agreement": {"margin": 0.05, "all methods": {"on_each_member's_sign": {"agree": 3, "disagree": 0}, "on_each_pair's_order": {"agree": 0, "disagree": 0, "too_close_to_tell": 3}}, "rev-vdW-DF2 against r²SCAN+rVV10": {"on_each_member's_sign": {"agree": 3, "disagree": 0}, "on_each_pair's_order": {"agree": 0, "disagree": 0, "too_close_to_tell": 3}, "mean_difference": 0.05, "mean_absolute_difference_as_percent_of_the_mean_size": 23.8, "mean_absolute_difference_in_changes_between_members_as_percent_of_their_mean_size": null}, "RPBE-D3 against r²SCAN+rVV10": {"on_each_member's_sign": {"agree": 3, "disagree": 0}, "on_each_pair's_order": {"agree": 0, "disagree": 0, "too_close_to_tell": 3}, "mean_difference": 0.04, "mean_absolute_difference_as_percent_of_the_mean_size": 19.0, "mean_absolute_difference_in_changes_between_members_as_percent_of_their_mean_size": null}, "HSE06-D3 against r²SCAN+rVV10": {"on_each_member's_sign": {"agree": 3, "disagree": 0}, "on_each_pair's_order": {"agree": 0, "disagree": 0, "too_close_to_tell": 3}, "mean_difference": -0.01, "mean_absolute_difference_as_percent_of_the_mean_size": 4.8, "mean_absolute_difference_in_changes_between_members_as_percent_of_their_mean_size": null}, "ωB97M-V against r²SCAN+rVV10": {"on_each_member's_sign": {"agree": 3, "disagree": 0}, "on_each_pair's_order": {"agree": 0, "disagree": 0, "too_close_to_tell": 3}, "mean_difference": 0.00667, "mean_absolute_difference_as_percent_of_the_mean_size": 9.5, "mean_absolute_difference_in_changes_between_members_as_percent_of_their_mean_size": null}}}]}